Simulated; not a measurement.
{"series": "Core-level shifts of As in wurtzite ZnO", "what_changes": "its site, its partner and the charge", "about": "These values are gathered from the members' own records, and the series may have further members that aren't given here. A pair of members is compared in the methods that have both. The methods disagree on it if two put it in opposite orders, each by more than any stated margin, and it's otherwise too close to tell if one is within that margin. Signs are counted likewise. A percentage is null where the mean size is within the margin. Agreement between methods doesn't show that they're right.", "quantities": [{"quantity": "its As 3d shift, against the line of As_Zn(+3) in the same crystal, in eV", "methods_and_checks": ["Each is a ΔSCF shift in VASP, with a whole core hole, on r²SCAN's structure in a cell of 140 sites, and is positive for a higher binding energy. A small v is a vacancy. This method missed its lab check: r²SCAN's shifts of hosts' atoms were a mean 56% off those measured for the same bonds at surfaces, at interfaces and in films, mostly too large at charged defects and too small at neutral ones, and its shifts of guests were 89% off. That of Si–H in silicon had the wrong sign, and no metal's line was checked. This PAW file for As freezes the shallow 3d shell that holds the hole, which can put its shifts off, above all beside O or F. "], "members": [{"member": "As_O(-1)", "note": "The As has 4 Zn at 2.28 to 2.29 Å.", "r²SCAN": -7.7, "HSE06": -8.03, "PBEsol": -6.91}, {"member": "As_Zn(+1)", "note": "The As has 3 O at 1.84 Å.", "r²SCAN": -2.1, "HSE06": -2.12, "PBEsol": -1.88}], "agreement": {"margin": 0.1, "all methods": {"on_each_member's_sign": {"agree": 2, "disagree": 0}, "on_each_pair's_order": {"agree": 1, "disagree": 0}}, "HSE06 against r²SCAN": {"on_each_member's_sign": {"agree": 2, "disagree": 0}, "on_each_pair's_order": {"agree": 1, "disagree": 0}, "mean_difference": -0.175, "mean_absolute_difference_as_percent_of_the_mean_size": 3.6, "mean_absolute_difference_in_changes_between_members_as_percent_of_their_mean_size": 5.5}, "PBEsol against r²SCAN": {"on_each_member's_sign": {"agree": 2, "disagree": 0}, "on_each_pair's_order": {"agree": 1, "disagree": 0}, "mean_difference": 0.505, "mean_absolute_difference_as_percent_of_the_mean_size": 10.3, "mean_absolute_difference_in_changes_between_members_as_percent_of_their_mean_size": 10.2}}}]}